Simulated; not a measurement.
{"material": "Pmc2₁ ScAlN₂(100) [wurtzite (11-20)] on I4₁/amd TiO₂(101)", "family": "junctions of semiconductors and insulators", "design": {"substrate": "TiO2 I4_1/amd", "film": "ScAlN2", "fit": 1}, "method": "One abrupt interface between two stoichiometric slabs in vacuum, at 0 K, with the film strained to the substrate. Indices are on the axes of each space group's standard setting. Each crystal was relaxed beforehand in r²SCAN+rVV10 in VASP. The learned potential PET-MAD ranked its faces and endings, and with D3 chose the arrangement, and but for magnetic metals and some other magnets set the film's thinning and inner displacements and each slab's far face, which DFT holds as they are. r²SCAN+rVV10 in our DFT code (PAW, 480 eV, dipole correction) relaxed up to 6 Å on each side of the interface, and the same atoms of each slab alone, for up to three pairs of endings. The values are those of the pair with the highest work of separation less the cost of its two cuts, which is the potential's less what the bare slabs gain in DFT. Band edges are those of the unstrained bulk crystals in HSE06, plus any spin–orbit shift from r²SCAN in VASP, lined up by the atoms' potentials in each slab's middle, and followed to the interface along any field there.", "check_against_measurements": {"summary": "The valence offsets were compared with published measurements on 103 pairs, whatever face was measured, and the conduction offsets on 40, many of them derived from measured gaps. They were 0.91 and 0.93 eV off (root mean square). Half of the valence offsets were within 0.38 eV, but 19 missed by over 1 eV, and the worst by 3.9 eV. Sorted afterwards, those with a face that is said to be made neutral by a partly filled plane, or with a warning of a field, did no better than predicting no change, and those with a gap of over 6 eV were about 1.2 eV off. The work and the dipole are unchecked. About a fifth of the library was added after this comparison: most of its magnets, ordered alloys and semimetals, every crystal of over 24 atoms, and those with Pr, Nd or a noble gas.", "properties": {"valence offset": {"bar": "missed, with a mean error in a change of 0.92 eV, against a bar of 0.35 and 1.76 for predicting no change", "least_change_taken_as_resolved": "0.95 eV"}, "conduction offset": {"bar": "missed, with a mean error in a change of 0.70 eV, against a bar of 0.35 and 1.42 for predicting no change", "least_change_taken_as_resolved": "0.95 eV"}}}, "known_limit": "Our DFT code often warns that a k-mesh, which is shifted off Γ, lacks the crystal's symmetry. For 107 bulk crystals with that warning, the HSE06 gaps were within 0.1 eV of VASP's. Its effect on the slabs is untested.", "warnings": ["Under this face, ScAlN₂'s ordered cell has planes with unlike shares of Sc and Al, where a random alloy's are alike. So its bare levels and the values belong to this ordering and ending, and needn't be the alloy's.", "ScAlN₂ is a small ordered cell, which stands for a crystal whose mixed atoms are usually disordered. Its gap and band edges may differ from a random one's by a few tenths of an eV.", "Nothing tests how far the two crystals would react in time, or whether this interface could be grown. Other faces, endings or oxygen contents can give very different values."], "caution": "Some of these results are doubtful; see the notes after them.", "substrate": {"formula": "TiO2", "space_group": "I4_1/amd", "lattice_lengths_A": [3.785, 3.785, 9.516], "face": "(101)", "cells_in_the_ending": 1, "outer_planes_before_relaxing": "O, TiO at 0.8 Å, TiO at 1.5 Å, O at 2.3 Å", "on_the_relaxed_bare_face": "each element's outermost atom lies at a depth of 0.0 Å for O and 0.8 Å for Ti", "hse06_gap_eV": 3.59, "r2scan_rvv10_gap_without_spin_orbit_coupling_eV": 2.48, "spin_orbit_coupling_included": false, "bare_ionisation_energy_eV": 8.53, "bare_electron_affinity_eV": 4.94}, "film": {"formula": "ScAlN2", "space_group": "Pmc2_1", "lattice_lengths_A": [3.322, 5.916, 4.934], "face": "(100)", "cells_in_the_ending": 1, "outer_planes_before_relaxing": "Sc₂N₂, Al₂N₂ at 1.7 Å", "on_the_relaxed_bare_face": "each element's outermost atom lies at a depth of 0.0 Å for Sc, 0.1 Å for N and 1.7 Å for Al", "note": "The lattice lengths are the unstrained crystal's, and the bare levels the strained film's.", "hse06_gap_eV": 4.21, "r2scan_rvv10_gap_without_spin_orbit_coupling_eV": 3.37, "spin_orbit_coupling_included": false, "bare_ionisation_energy_eV": 3.86, "bare_electron_affinity_eV": -0.34}, "fit": "2 cells of ScAlN₂(100) on 3 of TiO₂(101), with [011] along [1-3-1], in 58.2 Å² and 204 atoms; the film is strained by +3.8% and −4.0% in the plane and +0.5% along its normal", "values": {"valence_offset_eV": 2.82, "conduction_offset_eV": 3.44, "work_of_separation_J_per_m2": 1.45, "shortest_distance_across_A": 1.79, "interface_dipole_eV": -1.85, "alignment": "staggered (type II), with the lower conduction edge in TiO₂ and the higher valence edge in ScAlN₂"}, "standard_errors": {"valence_offset_eV": 0.2, "conduction_offset_eV": 0.2, "interface_dipole_eV": 0.2}, "definitions": {"valence_offset_eV": "The film's valence edge less the substrate's.", "conduction_offset_eV": "The film's conduction edge less the substrate's.", "work_of_separation_J_per_m2": "The energy to part the interface into two relaxed slabs, with the film still strained.", "shortest_distance_across_A": "The shortest distance between an atom of the substrate and one of the film.", "interface_dipole_eV": "How far joining raises the film's levels against the substrate's, from where a common vacuum level puts them.", "standard_errors": "Rough allowances for tied endings, a field in a slab, charge in r²SCAN's bands or a semimetal's gap on the k-mesh. They aren't statistical, and leave out the method's own error."}, "search": ["the learned potential PET-MAD, with D3's dispersion, relaxed 32 placings of 2 pairs of endings, and has a work of separation of 1.56 J/m² for this one", "TiO₂ ends, before relaxing and in one cell of its face, in O, TiO at 0.8 Å, TiO at 1.5 Å, O at 2.3 Å", "ScAlN₂ ends, before relaxing and in one cell of its face, in Sc₂N₂, Al₂N₂ at 1.7 Å", "ScAlN₂'s indices are on its ordered cell's axes, and its (100) is the (11-20) face of its parent wurtzite"], "other_endings": ["in the same DFT with ScAlN₂ ending in Al₂N₂, Sc₂N₂ at 1.7 Å, which ranks 0.21 J/m² behind: valence offset +1.67 eV, conduction offset +2.29 eV, dipole −0.07 eV and work of separation 1.24 J/m², with a bare ionisation energy of 6.79 eV for ScAlN₂ and Al–O nearest across (its joined cell's furthest atom, of O, moved 0.94 Å)"], "bonding": "shortest distance across 1.79 Å (N–Ti, the film's atom first); contacts within 1.17 times their covalent radii and 0.7 Å of both atoms' shortest: N–Ti 1.7 per nm² at 1.79 Å, Sc–O 10.3 per nm² at 2.09–2.55 Å, Sc–Ti 1.7 per nm² at 3.00 Å", "structure": {"cell_A": [[-5.678, -5.121, 0.0], [5.678, -5.121, 0.0], [0.0, 0.0, 53.76]], "symbols": "O Ti O O Ti O O Ti O O Ti O O Ti O O Ti O O Ti O O Ti O O Ti O O Ti O O Ti O O Ti O O Ti O O Ti O O Ti O O Ti O O Ti O O Ti O O Ti O O Ti O O Ti O O Ti O O Ti O O Ti O O Ti O O Ti O O Ti O O Ti O O Ti O O Ti O O Ti O O Ti O O Ti O O Ti O O Ti O O Ti O Al Al N N Sc Sc N N Al Al N N Sc Sc N N Al Al N N Sc Sc N N Al Al N N Sc Sc N N Al Al N N Sc Sc N N Al Al N N Sc Sc N N Al Al N N Sc Sc N N Al Al N N Sc Sc N N Al Al N N Sc Sc N N Al Al N N Sc Sc N N Al Al N N Sc Sc N N Al Al N N Sc Sc N N", "substrate_atoms": 108, "positions_from_the_learned_potential_A": [[-1.9, -4.17, 6.88], [-1.9, -2.56, 7.74], [-0.0, -2.06, 7.52], [3.78, -5.73, 8.29], [-0.01, -0.23, 8.31], [-1.89, -3.5, 9.25], [-0.0, -0.62, 10.34], [-1.89, -3.98, 11.14], [0.0, -3.58, 11.27], [-1.89, -2.1, 11.82], [-0.0, -1.74, 11.97], [-1.89, -5.01, 12.7], [-0.0, -2.07, 13.87], [-0.0, -0.22, 14.61], [-0.0, -4.98, 14.75], [-1.89, -3.5, 15.34], [-0.0, -3.13, 15.49], [-0.0, -1.29, 16.22], [-0.0, -3.47, 17.39], [-0.0, -1.62, 18.12], [3.79, -6.38, 18.27], [-1.89, -4.9, 18.86], [-0.0, -4.53, 19.0], [-0.0, -2.69, 19.74], [-0.0, -4.87, 20.91], [-0.0, -3.02, 21.64], [-1.89, -2.69, 21.83], [-0.0, -1.18, 22.31], [3.79, -5.89, 22.45], [0.09, -4.16, 23.31], [3.95, -6.33, 24.37], [-0.01, -4.52, 25.2], [-1.84, -4.22, 25.26], [-0.19, -2.74, 26.42], [-1.96, -2.22, 25.79], [3.43, -5.78, 26.75], [1.89, -4.17, 6.88], [1.89, -2.56, 7.74], [-1.89, -7.18, 7.52], [-3.79, -5.73, 8.29], [-1.9, -5.35, 8.31], [1.89, -3.5, 9.25], [-1.89, -5.74, 10.34], [1.9, -3.98, 11.14], [3.79, -3.58, 11.27], [1.89, -2.1, 11.82], [-1.89, -6.86, 11.97], [1.89, -5.01, 12.7], [-1.89, -7.19, 13.87], [-1.89, -5.34, 14.61], [3.79, -4.98, 14.75], [1.89, -3.5, 15.34], [-1.89, -8.26, 15.49], [-1.89, -6.41, 16.22], [3.79, -3.47, 17.39], [-1.89, -6.74, 18.12], [-3.79, -6.38, 18.27], [1.89, -4.9, 18.86], [3.79, -4.53, 19.0], [-1.89, -7.81, 19.74], [3.79, -4.87, 20.91], [-1.89, -8.14, 21.64], [1.89, -2.7, 21.78], [-1.89, -6.3, 22.27], [-3.79, -5.96, 22.5], [3.72, -4.14, 23.33], [-3.77, -6.39, 24.37], [3.74, -4.51, 25.31], [1.88, -3.99, 25.5], [-1.72, -7.87, 26.44], [1.93, -2.37, 26.65], [-3.68, -5.6, 26.81], [-0.0, -9.29, 6.88], [-0.0, -7.68, 7.74], [1.89, -7.18, 7.52], [-0.0, -5.73, 8.29], [1.88, -5.35, 8.31], [-0.0, -8.62, 9.25], [1.89, -5.74, 10.34], [0.0, -9.1, 11.14], [-3.79, -3.58, 11.27], [-0.0, -7.22, 11.82], [1.89, -6.86, 11.97], [-0.0, -10.13, 12.7], [1.89, -7.19, 13.87], [1.89, -5.34, 14.61], [-3.79, -4.98, 14.75], [-0.0, -8.62, 15.34], [1.89, -8.26, 15.49], [1.89, -6.41, 16.22], [-3.79, -3.47, 17.39], [1.89, -6.74, 18.12], [-0.0, -6.38, 18.27], [-0.0, -10.02, 18.86], [-3.79, -4.53, 19.0], [1.89, -7.81, 19.74], [-3.79, -4.87, 20.91], [1.89, -8.14, 21.64], [-0.0, -7.81, 21.8], [1.9, -6.31, 22.4], [-0.0, -5.93, 22.41], [-3.81, -4.14, 23.25], [-0.18, -6.4, 24.29], [-3.76, -4.72, 25.1], [-0.03, -9.4, 25.35], [1.91, -7.87, 25.72], [0.09, -7.44, 25.7], [0.23, -5.82, 26.61], [2.4, -7.2, 46.58], [-1.86, -4.64, 46.58], [2.26, -5.45, 46.88], [-1.72, -2.89, 46.88], [1.24, -4.79, 45.25], [-0.7, -2.23, 45.25], [1.34, -7.77, 45.16], [4.88, -5.21, 45.17], [2.2, -7.28, 43.51], [-1.66, -4.72, 43.51], [2.28, -5.4, 43.56], [-1.74, -2.84, 43.56], [1.29, -4.78, 41.87], [-0.74, -2.22, 41.87], [1.32, -7.75, 41.87], [4.9, -5.17, 41.87], [2.19, -7.28, 40.2], [-1.65, -4.72, 40.2], [2.3, -5.41, 40.2], [-1.76, -2.83, 40.2], [1.29, -4.78, 38.54], [-0.74, -2.22, 38.53], [1.32, -7.75, 38.53], [4.9, -5.17, 38.53], [2.19, -7.28, 36.86], [-1.65, -4.72, 36.87], [2.3, -5.41, 36.87], [-1.76, -2.83, 36.86], [1.29, -4.78, 35.2], [-0.74, -2.22, 35.2], [1.32, -7.75, 35.2], [4.9, -5.17, 35.2], [2.19, -7.28, 33.53], [-1.65, -4.72, 33.53], [2.3, -5.41, 33.53], [-1.76, -2.83, 33.53], [1.32, -4.81, 31.77], [-0.73, -2.16, 31.85], [1.36, -7.81, 31.89], [4.97, -5.16, 31.98], [2.22, -7.32, 30.24], [-1.52, -4.73, 30.38], [2.48, -5.46, 30.16], [-1.75, -2.91, 30.23], [1.57, -5.24, 28.34], [-0.43, -2.59, 28.65], [1.15, -7.66, 28.68], [-0.27, -0.6, 29.14], [-3.28, -7.2, 46.58], [3.82, -4.64, 46.58], [-3.42, -5.45, 46.88], [-1.72, -8.01, 46.88], [-4.44, -4.79, 45.25], [-0.7, -7.35, 45.25], [1.34, -2.65, 45.16], [-0.8, -5.21, 45.17], [2.2, -2.16, 43.51], [4.02, -4.72, 43.51], [-3.4, -5.4, 43.56], [-1.74, -7.96, 43.56], [-4.39, -4.78, 41.87], [-0.74, -7.34, 41.87], [1.32, -2.63, 41.87], [-0.78, -5.17, 41.87], [2.19, -2.16, 40.2], [4.03, -4.72, 40.2], [-3.38, -5.41, 40.2], [-1.76, -7.96, 40.2], [-4.39, -4.78, 38.54], [-0.74, -7.34, 38.53], [1.32, -2.63, 38.53], [-0.78, -5.17, 38.53], [2.19, -2.16, 36.86], [4.03, -4.72, 36.87], [-3.38, -5.41, 36.87], [-1.76, -7.96, 36.86], [-4.39, -4.78, 35.2], [-0.74, -7.34, 35.2], [1.32, -2.63, 35.2], [-0.78, -5.17, 35.2], [2.19, -2.16, 33.53], [4.03, -4.72, 33.53], [-3.38, -5.41, 33.53], [-1.76, -7.96, 33.53], [-4.34, -4.85, 31.79], [-0.68, -7.41, 31.86], [1.35, -2.64, 31.79], [-0.71, -5.26, 32.0], [2.33, -2.23, 30.18], [4.22, -4.81, 30.24], [-3.19, -5.5, 30.11], [-1.62, -8.04, 30.12], [-4.34, -4.7, 28.56], [-0.79, -6.99, 28.54], [1.75, -2.85, 28.38], [-0.29, -5.01, 29.05]], "relaxed_positions_A": [[-1.9, -4.17, 6.88], [-1.9, -2.56, 7.74], [-0.0, -2.06, 7.52], [3.78, -5.73, 8.29], [-0.01, -0.23, 8.31], [-1.89, -3.5, 9.25], [-0.0, -0.62, 10.34], [-1.89, -3.98, 11.14], [0.0, -3.58, 11.27], [-1.89, -2.1, 11.82], [0.0, -1.74, 11.97], [-1.89, -5.01, 12.7], [0.0, -2.07, 13.87], [0.0, -0.22, 14.61], [0.0, -4.98, 14.75], [-1.89, -3.5, 15.34], [0.0, -3.13, 15.49], [0.0, -1.29, 16.22], [0.0, -3.47, 17.39], [0.0, -1.62, 18.12], [3.79, -6.38, 18.27], [-1.89, -4.9, 18.86], [0.0, -4.53, 19.0], [0.0, -2.69, 19.74], [0.0, -4.87, 20.91], [0.0, -3.02, 21.64], [-1.89, -2.67, 21.81], [-0.0, -1.18, 22.3], [3.79, -5.89, 22.46], [0.07, -4.13, 23.29], [3.97, -6.31, 24.37], [-0.0, -4.51, 25.21], [-1.85, -4.19, 25.27], [-0.18, -2.73, 26.41], [-1.95, -2.21, 25.8], [3.44, -5.76, 26.73], [1.89, -4.17, 6.88], [1.89, -2.56, 7.74], [-1.89, -7.18, 7.52], [-3.79, -5.73, 8.29], [-1.9, -5.35, 8.31], [1.89, -3.5, 9.25], [-1.89, -5.74, 10.34], [1.9, -3.98, 11.14], [3.79, -3.58, 11.27], [1.89, -2.1, 11.82], [-1.89, -6.86, 11.97], [1.89, -5.01, 12.7], [-1.89, -7.19, 13.87], [-1.89, -5.34, 14.61], [3.79, -4.98, 14.75], [1.89, -3.5, 15.34], [-1.89, -8.26, 15.49], [-1.89, -6.41, 16.22], [3.79, -3.47, 17.39], [-1.89, -6.74, 18.12], [-3.79, -6.38, 18.27], [1.89, -4.9, 18.86], [3.79, -4.53, 19.0], [-1.89, -7.81, 19.74], [3.79, -4.87, 20.91], [-1.89, -8.14, 21.64], [1.89, -2.69, 21.76], [-1.89, -6.3, 22.29], [-3.79, -5.96, 22.52], [3.74, -4.12, 23.31], [-3.78, -6.36, 24.37], [3.74, -4.49, 25.32], [1.88, -3.98, 25.47], [-1.72, -7.87, 26.43], [1.91, -2.36, 26.67], [-3.68, -5.58, 26.81], [-0.0, -9.29, 6.88], [-0.0, -7.68, 7.74], [1.89, -7.18, 7.52], [-0.0, -5.73, 8.29], [1.88, -5.35, 8.31], [-0.0, -8.62, 9.25], [1.89, -5.74, 10.34], [0.0, -9.1, 11.14], [-3.79, -3.58, 11.27], [0.0, -7.22, 11.82], [1.89, -6.86, 11.97], [0.0, -10.13, 12.7], [1.89, -7.19, 13.87], [1.89, -5.34, 14.61], [-3.79, -4.98, 14.75], [0.0, -8.62, 15.34], [1.89, -8.26, 15.49], [1.89, -6.41, 16.22], [-3.79, -3.47, 17.39], [1.89, -6.74, 18.12], [0.0, -6.38, 18.27], [0.0, -10.02, 18.86], [-3.79, -4.53, 19.0], [1.89, -7.81, 19.74], [-3.79, -4.87, 20.91], [1.89, -8.14, 21.64], [0.0, -7.79, 21.78], [1.9, -6.31, 22.41], [-0.0, -5.92, 22.44], [-3.8, -4.12, 23.24], [-0.17, -6.37, 24.31], [-3.76, -4.7, 25.12], [-0.02, -9.36, 25.36], [1.91, -7.84, 25.73], [0.1, -7.42, 25.75], [0.22, -5.77, 26.61], [2.39, -7.21, 46.61], [-1.86, -4.65, 46.61], [2.25, -5.46, 46.91], [-1.72, -2.89, 46.91], [1.24, -4.8, 45.28], [-0.71, -2.23, 45.28], [1.33, -7.78, 45.19], [4.87, -5.22, 45.19], [2.19, -7.29, 43.54], [-1.67, -4.72, 43.54], [2.27, -5.41, 43.59], [-1.75, -2.85, 43.59], [1.28, -4.79, 41.9], [-0.75, -2.22, 41.9], [1.31, -7.76, 41.9], [4.89, -5.18, 41.9], [2.18, -7.29, 40.23], [-1.65, -4.72, 40.23], [2.29, -5.42, 40.23], [-1.76, -2.84, 40.23], [1.28, -4.79, 38.56], [-0.75, -2.22, 38.56], [1.31, -7.76, 38.56], [4.89, -5.18, 38.56], [2.18, -7.29, 36.89], [-1.65, -4.72, 36.89], [2.29, -5.42, 36.89], [-1.76, -2.84, 36.89], [1.28, -4.79, 35.23], [-0.75, -2.22, 35.23], [1.31, -7.76, 35.23], [4.89, -5.18, 35.23], [2.18, -7.29, 33.56], [-1.65, -4.72, 33.56], [2.29, -5.42, 33.56], [-1.76, -2.84, 33.56], [1.32, -4.82, 31.8], [-0.73, -2.19, 31.89], [1.36, -7.81, 31.9], [4.97, -5.18, 32.0], [2.21, -7.32, 30.26], [-1.53, -4.73, 30.4], [2.47, -5.46, 30.19], [-1.75, -2.9, 30.24], [1.56, -5.25, 28.38], [-0.44, -2.55, 28.69], [1.15, -7.65, 28.68], [-0.32, -0.55, 29.08], [-3.29, -7.21, 46.61], [3.82, -4.65, 46.61], [-3.43, -5.46, 46.91], [-1.72, -8.02, 46.91], [-4.44, -4.8, 45.28], [-0.71, -7.36, 45.28], [1.33, -2.66, 45.19], [-0.8, -5.22, 45.19], [2.19, -2.17, 43.54], [4.01, -4.72, 43.54], [-3.4, -5.41, 43.59], [-1.75, -7.97, 43.59], [-4.4, -4.79, 41.9], [-0.75, -7.34, 41.9], [1.31, -2.64, 41.9], [-0.79, -5.18, 41.9], [2.18, -2.17, 40.23], [4.03, -4.72, 40.23], [-3.38, -5.42, 40.23], [-1.76, -7.96, 40.23], [-4.4, -4.79, 38.56], [-0.75, -7.34, 38.56], [1.31, -2.64, 38.56], [-0.79, -5.18, 38.56], [2.18, -2.17, 36.89], [4.03, -4.72, 36.89], [-3.38, -5.42, 36.89], [-1.76, -7.96, 36.89], [-4.4, -4.79, 35.23], [-0.75, -7.34, 35.23], [1.31, -2.64, 35.23], [-0.79, -5.18, 35.23], [2.18, -2.17, 33.56], [4.03, -4.72, 33.56], [-3.38, -5.42, 33.56], [-1.76, -7.96, 33.56], [-4.34, -4.86, 31.83], [-0.69, -7.41, 31.9], [1.34, -2.65, 31.81], [-0.72, -5.26, 32.02], [2.33, -2.22, 30.23], [4.21, -4.81, 30.27], [-3.21, -5.48, 30.13], [-1.62, -8.04, 30.16], [-4.35, -4.69, 28.58], [-0.8, -7.01, 28.58], [1.74, -2.85, 28.39], [-0.33, -5.04, 29.05]], "largest_force_eV_per_A": 0.034}, "notes_on_the_results": {"warnings": ["The slab of TiO₂ carries a field, by which its levels are put 0.15 eV lower at the interface than in its middle. The values are less sure for that.", "The slab of ScAlN₂ carries a field, by which its levels are put 0.15 eV higher at the interface than in its middle. The values are less sure for that.", "Alone, the slab of ScAlN₂ has states deep in its gap, as a face that isn't fully reconstructed does. Its bare levels, the dipole and the work may therefore be far from a real surface's, and so may the line-up where the crystals hardly bond.", "In r²SCAN's narrower gaps the two crystals' bands overlap, so charge that passes between them may make the offsets too small."]}, "run_times": ["structure search with the learned potential PET-MAD and D3 (204 atoms): 361 s on 16 vCPUs (Intel Xeon).", "r²SCAN+rVV10 potentials and edges of a bulk crystal in our DFT code, 2 runs (6 to 8 atoms): 4 to 7 s each on 16 vCPUs (AMD EPYC, Intel Xeon).", "HSE06 band edges of a bulk crystal in our DFT code, 2 runs (6 to 8 atoms): 5 to 8 s each on 16 vCPUs (AMD EPYC).", "r²SCAN+rVV10 relaxation of a slab in our DFT code, 5 runs (96 to 204 atoms): 52 to 308 s each on 16 vCPUs (AMD EPYC, Intel Xeon).", "r²SCAN+rVV10 single point of a slab in our DFT code, 5 runs (96 to 204 atoms): 57 to 372 s each on 16 vCPUs (AMD EPYC, Intel Xeon)."]}